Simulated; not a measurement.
{"material": "amorphous Si₆₈Sc₂₃La₉ oxide", "family": "silicate, aluminate and oxynitride glasses", "design": {"Al": 0, "Mg": 0, "Sr": 0, "La": 9, "Y": 0, "Sc": 23, "Ta": 0, "Ti": 0, "nitrogen": 0}, "nominal_atomic_percent": {"Si": 23.94, "Sc": 8.1, "La": 3.17, "O": 64.79}, "method": "One small cell of this glass, which a learned potential quenched from the melt. r²SCAN in the DFT code relaxed the atoms without spin, in a cell whose volume the potential had set, and HSE06 was run on the result. A gap lies between a cell's highest filled and lowest empty levels at Γ, so tail and defect states count. The formation energy is from the elements' crystals and O₂ and N₂ molecules, with no correction. The quench is many orders of magnitude faster than any real melt's, and the glass has no hydrogen or pores, so a deposited film may be denser or lighter. This composition may crystallise or unmix when it is really melted.", "check_against_measurements": "None of these values has been checked against measurements.", "atoms_in_the_cell": {"La": 3, "O": 53, "Sc": 7, "Si": 19}, "shows_crystalline_order": false, "formation_energy_ev_per_atom": -3.159, "r2scan_gap_ev": 4.534, "hse06_gap_ev": 6.05, "relaxation": {"converged": true, "steps": 20, "energy_change_ev": -0.18, "largest_force_left_ev_per_angstrom": 0.029}, "structure_from_the_learned_potential": {"cubic_cell_side_angstrom": 10.558, "positions_angstrom": {"La": [[7.651, 2.806, 9.585], [3.868, 3.947, 9.886], [9.968, 5.72, 4.024]], "O": [[4.282, 7.376, 2.124], [6.006, 3.401, 0.644], [9.956, 1.348, 2.979], [6.101, 4.304, 3.262], [4.761, 0.828, 8.343], [0.618, 4.793, 2.144], [3.829, 3.698, 1.983], [7.179, 1.137, 7.299], [9.19, 3.241, 1.0], [0.582, 1.443, 0.631], [0.937, 4.188, 7.262], [2.264, 9.611, 4.256], [0.442, 8.188, 5.166], [3.146, 5.865, 0.445], [10.404, 2.247, 8.81], [6.688, 7.61, 3.005], [8.59, 7.234, 8.887], [6.958, 0.125, 9.661], [2.092, 6.866, 6.546], [5.273, 4.704, 5.812], [0.185, 7.425, 0.031], [6.2, 9.178, 7.686], [6.004, 3.91, 8.395], [9.982, 6.322, 6.447], [8.558, 0.804, 0.88], [7.002, 2.88, 5.247], [9.126, 8.448, 3.223], [3.906, 5.387, 7.925], [9.624, 4.777, 9.216], [9.414, 9.598, 9.652], [3.379, 2.872, 7.255], [5.149, 9.767, 2.967], [2.386, 1.365, 9.171], [0.331, 8.258, 7.999], [0.554, 9.542, 1.677], [7.77, 5.366, 5.178], [6.441, 6.286, 7.591], [1.051, 1.17, 4.844], [5.623, 1.77, 2.678], [1.593, 3.667, 10.188], [1.505, 7.29, 2.533], [3.854, 1.097, 4.451], [6.454, 0.434, 4.852], [4.495, 7.773, 4.626], [2.623, 8.416, 0.362], [7.718, 8.746, 0.876], [9.022, 1.167, 5.361], [5.074, 7.517, 10.131], [2.365, 5.429, 4.399], [8.767, 3.602, 7.319], [8.71, 6.326, 1.761], [2.727, 0.31, 6.688], [10.198, 3.526, 4.571]], "Sc": [[2.5, 5.213, 2.384], [2.605, 4.757, 6.418], [6.578, 7.755, 8.942], [2.553, 7.529, 4.583], [0.192, 9.58, 3.592], [10.019, 5.144, 0.641], [8.363, 5.602, 7.26]], "Si": [[8.184, 10.057, 0.036], [7.445, 1.419, 5.692], [3.831, 7.334, 0.55], [2.506, 0.422, 5.073], [9.763, 1.784, 1.419], [6.559, 4.365, 4.822], [5.388, 5.052, 7.418], [10.193, 1.959, 4.513], [10.215, 3.724, 8.069], [5.398, 3.303, 2.161], [8.079, 7.774, 2.206], [9.92, 8.088, 9.283], [1.223, 8.189, 1.173], [0.582, 7.445, 6.617], [3.303, 1.372, 7.788], [5.196, 8.152, 3.247], [1.134, 2.172, 9.851], [6.2, 0.127, 8.157], [5.26, 0.62, 3.747]]}}, "structure_relaxed_by_dft": {"cubic_cell_side_angstrom": 10.558, "positions_angstrom": {"La": [[7.692, 2.825, 9.665], [3.865, 3.923, 9.954], [9.91, 5.77, 3.979]], "O": [[4.088, 7.447, 2.235], [6.026, 3.392, 0.699], [10.083, 1.293, 2.989], [6.052, 4.314, 3.307], [4.802, 0.925, 8.34], [0.675, 4.896, 2.166], [3.833, 3.61, 2.008], [7.229, 1.111, 7.289], [9.286, 3.209, 1.03], [0.672, 1.454, 0.62], [0.963, 4.128, 7.258], [2.128, 9.671, 4.341], [0.416, 7.989, 5.095], [3.164, 5.851, 0.538], [10.395, 2.269, 8.827], [6.6, 7.491, 2.827], [8.521, 7.252, 8.818], [6.989, 0.22, 9.68], [2.102, 6.859, 6.567], [5.26, 4.664, 5.865], [0.135, 7.419, 10.492], [6.153, 9.207, 7.765], [6.001, 3.9, 8.476], [10.004, 6.201, 6.49], [8.636, 0.803, 0.874], [7.006, 2.858, 5.249], [9.028, 8.336, 3.188], [3.891, 5.364, 7.981], [9.612, 4.776, 9.196], [9.381, 9.606, 9.563], [3.431, 2.9, 7.171], [5.217, 9.754, 2.971], [2.45, 1.528, 9.172], [0.274, 8.246, 7.917], [0.384, 9.572, 1.49], [7.722, 5.386, 5.202], [6.397, 6.259, 7.618], [1.201, 1.478, 4.934], [5.684, 1.757, 2.733], [1.512, 3.749, 10.228], [1.292, 7.505, 2.544], [3.91, 1.027, 4.49], [6.531, 0.398, 4.867], [4.558, 7.822, 4.681], [2.569, 8.393, 0.324], [7.721, 8.747, 0.804], [9.094, 1.201, 5.358], [5.09, 7.526, 10.278], [2.449, 5.486, 4.408], [8.767, 3.606, 7.296], [8.696, 6.279, 1.644], [2.737, 0.338, 6.718], [10.11, 3.554, 4.462]], "Sc": [[2.567, 5.143, 2.441], [2.621, 4.733, 6.433], [6.489, 7.723, 8.946], [2.601, 7.548, 4.646], [0.204, 9.294, 3.428], [10.126, 5.099, 0.603], [8.337, 5.603, 7.25]], "Si": [[8.213, 10.076, 0.013], [7.51, 1.414, 5.689], [3.787, 7.345, 0.615], [2.495, 0.482, 5.101], [9.867, 1.742, 1.44], [6.539, 4.347, 4.858], [5.368, 5.006, 7.466], [10.266, 1.996, 4.496], [10.208, 3.726, 8.044], [5.412, 3.27, 2.208], [8.03, 7.703, 2.097], [9.859, 8.088, 9.197], [1.128, 8.232, 1.063], [0.565, 7.362, 6.591], [3.334, 1.43, 7.763], [5.184, 8.147, 3.25], [1.133, 2.236, 9.846], [6.222, 0.167, 8.176], [5.315, 0.59, 3.786]]}}, "run_times": ["a learned potential's quench at 7 K/ps in LAMMPS, 4 melts to a run, 4 runs (398 to 403 atoms): 4,581 to 5,347 s each on 4 vCPUs (AMD EPYC).", "a learned potential's quench of 6 small cells in LAMMPS (82 atoms): 272 s on 4 vCPUs (AMD EPYC).", "r²SCAN relaxation, 6 runs (77 to 82 atoms): 28 to 110 s each on 16 vCPUs (AMD EPYC, Intel Xeon).", "r²SCAN single point, 6 runs (77 to 82 atoms): 5 to 13 s each on 16 vCPUs (AMD EPYC, Intel Xeon).", "HSE06 single point, 6 runs (77 to 82 atoms): 12 to 30 s each on 16 vCPUs (AMD EPYC, Intel Xeon)."]}